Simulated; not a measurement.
{"series": "Thermal ALD from Ir(C2H4)2Cp and O3", "what_changes": "the film or its face", "about": "These values are gathered from the members' own records, and the series may have further members that aren't given here. A pair of members is compared in the methods that have both. The methods disagree on it if two put it in opposite orders, each by more than any stated margin, and it's otherwise too close to tell if one is within that margin. Signs are counted likewise. A percentage is null where the mean size is within the margin. Agreement between methods doesn't show that they're right.", "quantities": [{"quantity": "the lowest temperature at which the film grows, limited or not, in K", "methods_and_checks": ["Our own mean-field simulations of thermal ALD on one face of the film, every 25 °C from 50 to 650 °C, with rate constants from plane-wave DFT: rev-vdW-DF2's structures and vibrations, and each functional's single points. Doses are 10 Pa of the precursor for 2 s and 100 Pa of each co-reactant for 10 s. optB88-vdW is close kin to rev-vdW-DF2, and RPBE has no dispersion, which can give a molecule a false barrier to landing. The model has only the film's own surface and buries free carbon only where a quantity says so, so it can miss the decomposition that ends a real window. It assumes that by-products never return, so that an uphill cycle can run, that a dose of Si or B limits itself, and that just one layer of a compound film can react in a cycle, and mixes freely. It also assumes that H and a co-reactant's own species don't crowd the precursor's, though in DFT's layers they do. Many windows rest on that, so a note gives rev-vdW-DF2's value with shared crowding where it differs. Each cycle has its own list of steps, whose choice can change a carbon-bearing precursor's growth hundreds of times, and decide whether there is any. A full layer can jam, since a step's products need their whole size in it, which can give a false lack of growth. Growth can be very sensitive to those sizes: making one residue 7% smaller cut one cycle's a hundredfold, and giving fragments that differ only in H their own sizes, in place of one, moved some onsets by over 200 K, in several functionals alike. Growth counts as the film's where it's near its composition, the precursor doesn't go on depositing with its residues, and no one foreign solid stays favoured, with over one atom a nm² of its foreign elements on the face, through all the doses (in unlimited growth, the precursor's) of the last cycle, or of most of the last ones where they swing. One usually is after some dose, so a real film may be impure. Growth doesn't count as self-limited where a longer dose of the precursor, or of a co-reactant with Al or Zn, was found to raise the deposit steeply, to several layers. All four functionals put every checked deposition from a halide, a carbonyl or RuO4 too far uphill, by about half of its enthalpy's mean size, so a lack of growth, or etching, may be false even where they agree. This model missed our pass mark against published processes (70% of each outcome right, and temperatures within 50 K, better than guessing their median and 75% in order). So did an earlier version, whose cases guided its changes. It ran at its own doses, on flat faces, and is fitted to no case, but wasn't built blind to any. Growth counted, self-limited or not, at any temperature that the paper tried, unless one foreign solid stayed favoured. The figures are rev-vdW-DF2's. Its new cases are too few for a pass. Of 6 processes that grew the metal, it grew it in 3, but all of those are just old cases with one more dose. In 6 that grew an oxide or a nitride, it grew no metal, but nothing else either. For 7 precursors, its temperatures of decomposition were a mean 219 K from the published ones (42% of the absolute temperature; +162 K with its sign), or 120 K (23%; +40 K) if their carbon can become graphite, against 85 K for guessing their median. Many of the published ones are only upper bounds, and one is disputed. On the old cases, which are no test of the changes, it grew the metal in 19 of the 24 that did (RPBE in 4, and rev-vdW-DF2 in 2 if every adsorbate crowds every other), and wrongly in 3 of the 11 that didn't. It was off by 78 K (16%; +58 K) in 18 lowest reported temperatures of growth, against 47 K for guessing, and by 267 K (50%; +255 K) in 8 of decomposition, or 126 K (24%; +37 K) with graphite, against 86 K. Temperatures outside 50 to 650 °C count as those ends, and without graphite 9 of the 15 precursors didn't decompose below 650 °C. Most of the processes that grew the metal burn the ligands of Ru, Rh or Ir, and none confirms the model's growth from a chloride, or of a silicide or an aluminide. The model also missed our pass mark on published processes for Co, Cu, Ni, Pt, W and four nitrides, with no silicide or aluminide among them. They were listed beforehand, but the model was then changed after runs on closely related cycles, and a few weren't calculated. In rev-vdW-DF2 it grew the metal in 13 of 15 that did (7 if every adsorbate crowds every other, and 4 in RPBE), though two of those were only a Cu precursor's own decomposition. The count stayed at 13 until more of nitrogen's steps were added, which made it 14, but that came after these results had been seen, so the gain is no test. It grew the metal in just 2 of 12 more that had been set aside as poorer tests. It grew a conducting nitride in 2 of 10 that did, and only from 450 °C. Of 28 that gave an oxide, another nitride or nothing, it wrongly grew the conductor in 11 (4 with that crowding), and nothing in 14. With O₂ or O₃ as the only co-reactant, all 12 processes of Co, Cu, Ni and W really gave oxides, but it gave the metal in 7. It was off by a mean 122 K (23% of the absolute temperature; +89 K with its sign) in 11 lowest reported temperatures of growth, most of all on the nitrides, against 79 K for guessing their median. In 11 temperatures of decomposition, many only bounds and none on Cu or Ni, it was off by 264 K (51%; +264 K), or 135 K (26%; +84 K) with graphite, against 66 K. Those figures count as 650 °C the 2 that didn't grow below that, and the 7 that didn't decompose (1 with graphite)."], "members": [{"member": "Ir(100)", "note": "None up to 923 K in RPBE. Perhaps lower in rev-vdW-DF2. With shared crowding, 623 K. The cycles already deposit from 348 K in r²SCAN+rVV10 (solid IrO2) and 323 K in optB88-vdW (solid IrO2), and only the favouring of that solid keeps this from counting. How much of it would form wasn't calculated. At 225 °C rev-vdW-DF2 favours solid C after Ir(C2H4)2Cp, by 0.68 eV an atom; and IrO2 after O3, by 0.49 eV an atom. The model keeps such atoms on top, for another dose to remove, so a real film may be less pure, or that solid. The precursor's carbon has no sink in the model's main runs, so any that stays shuts the face, and limits the growth by assumption. A lack of deposition by the precursor alone, or a window's upper end, is therefore no sign that it's stable. In the other limit, if its carbon can also become graphite with no barrier, which may be too easy, the precursor alone first goes on depositing at 250 °C in rev-vdW-DF2. Only bare C atoms and chains become graphite, so any other fragments can jam the face, and delay that by over 100 K. IrO2 or IrO3 leaves as fast as its vapour pressure in the model allows at 325 to 650 °C in rev-vdW-DF2; 500 to 650 °C in r²SCAN+rVV10; 350 to 650 °C in optB88-vdW. That rate is an upper bound, and the pressure can be several powers of ten off, so any etching, onset or end of growth there is unsure. Up to 400 °C the film is etched as IrO3 in only some functionals (400 °C in rev-vdW-DF2; 400 °C in optB88-vdW; 50 to 400 °C in RPBE), so that may be their error. At 50 °C that gas's vapour pressure is about 1e-21 Pa in rev-vdW-DF2, 1e-30 Pa in r²SCAN+rVV10, 1e-22 Pa in optB88-vdW and 1e2 Pa in RPBE.", "rev-vdW-DF2": 323.0, "r²SCAN+rVV10": 373.0, "optB88-vdW": 348.0}, {"member": "Ir(111)", "note": "None up to 923 K in RPBE. With shared crowding, none. The cycles already deposit from 498 K in optB88-vdW (solid IrO2), and only the favouring of that solid keeps this from counting. How much of it would form wasn't calculated. At 325 °C rev-vdW-DF2 favours solid C after Ir(C2H4)2Cp, by 0.80 eV an atom; and IrO2 after O3, by 0.97 eV an atom. The model keeps such atoms on top, for another dose to remove, so a real film may be less pure, or that solid. The precursor's carbon has no sink in the model's main runs, so any that stays shuts the face, and limits the growth by assumption. A lack of deposition by the precursor alone, or a window's upper end, is therefore no sign that it's stable. In the other limit, if its carbon can also become graphite with no barrier, which may be too easy, the precursor alone first goes on depositing at 400 °C in rev-vdW-DF2. Only bare C atoms and chains become graphite, so any other fragments can jam the face, and delay that by over 100 K. IrO2 or IrO3 leaves as fast as its vapour pressure in the model allows at 325 to 350 and 425 to 650 °C in rev-vdW-DF2; 500 to 650 °C in r²SCAN+rVV10; 325 to 650 °C in optB88-vdW. That rate is an upper bound, and the pressure can be several powers of ten off, so any etching, onset or end of growth there is unsure. Up to 400 °C the film is etched as IrO3 in only some functionals (50 to 400 °C in RPBE), so that may be their error. At 50 °C that gas's vapour pressure is about 1e-21 Pa in rev-vdW-DF2, 1e-30 Pa in r²SCAN+rVV10, 1e-22 Pa in optB88-vdW and 1e2 Pa in RPBE. Near or below the simulated amounts of O*, DFT's layers rebuild the face or react, so their saturation is unsure, and a real face may go on reacting.", "rev-vdW-DF2": 498.0, "r²SCAN+rVV10": 598.0, "optB88-vdW": 523.0}, {"member": "Ir(211)", "note": "None up to 923 K in RPBE. With shared crowding, none. At 325 °C rev-vdW-DF2 favours solid C after Ir(C2H4)2Cp, by 0.95 eV an atom; and IrO2 after O3, by 1.00 eV an atom. The model keeps such atoms on top, for another dose to remove, so a real film may be less pure, or that solid. In the model all sites are alike, and each fragment and top has the best place that was found, so on this face every site can act as the step's edge, and the terraces have no paths of their own. As the precursor lands, a ligand already lets go of much of its hold on the metal, so its binding includes that, and its first barriers aren't those of the whole molecule. Whether a search finds such a form is partly chance, and can make similar precursors' binding differ by over 2 eV. The precursor's carbon has no sink in the model's main runs, so any that stays shuts the face, and limits the growth by assumption. A lack of deposition by the precursor alone, or a window's upper end, is therefore no sign that it's stable. In the other limit, if its carbon can also become graphite with no barrier, which may be too easy, the precursor alone first goes on depositing at 400 °C in rev-vdW-DF2. Only bare C atoms and chains become graphite, so any other fragments can jam the face, and delay that by over 100 K. IrO2 or IrO3 leaves as fast as its vapour pressure in the model allows at 325 and 400 to 650 °C in rev-vdW-DF2; 500 to 650 °C in r²SCAN+rVV10; 325 to 650 °C in optB88-vdW; 75 °C in RPBE. That rate is an upper bound, and the pressure can be several powers of ten off, so any etching, onset or end of growth there is unsure. At 225 °C in optB88-vdW the cycles don't settle, but swing, and their mean is given. Such swings need the model's uniform layer, and may not be real. Up to 400 °C the film is etched as IrO3 in only some functionals (400 °C in rev-vdW-DF2; 50 to 400 °C in RPBE), so that may be their error. At 50 °C that gas's vapour pressure is about 1e-21 Pa in rev-vdW-DF2, 1e-30 Pa in r²SCAN+rVV10, 1e-22 Pa in optB88-vdW and 1e2 Pa in RPBE. In rev-vdW-DF2 at 50 to 100 and 175 to 475 °C the cycles leave over 1.5 units of adsorbed oxide on each nm². It's crowded by its footprint, a rough rule on which the growth can depend strongly. Near or below the simulated amounts of O*, DFT's layers rebuild the face or react, so their saturation is unsure, and a real face may go on reacting.", "rev-vdW-DF2": 548.0, "r²SCAN+rVV10": 648.0, "optB88-vdW": 523.0}], "agreement": {"margin": 25.0, "all methods": {"on_each_member's_sign": {"agree": 3, "disagree": 0}, "on_each_pair's_order": {"agree": 2, "disagree": 0, "too_close_to_tell": 1}}, "r²SCAN+rVV10 against rev-vdW-DF2": {"on_each_member's_sign": {"agree": 3, "disagree": 0}, "on_each_pair's_order": {"agree": 3, "disagree": 0}, "mean_difference": 83.3, "mean_absolute_difference_as_percent_of_the_mean_size": 18.3, "mean_absolute_difference_in_changes_between_members_as_percent_of_their_mean_size": 22.2}, "optB88-vdW against rev-vdW-DF2": {"on_each_member's_sign": {"agree": 3, "disagree": 0}, "on_each_pair's_order": {"agree": 2, "disagree": 0, "too_close_to_tell": 1}, "mean_difference": 8.33, "mean_absolute_difference_as_percent_of_the_mean_size": 5.5, "mean_absolute_difference_in_changes_between_members_as_percent_of_their_mean_size": 22.2}}}, {"quantity": "the lowest temperature at which one dose of the precursor by itself leaves a C atom a nm² in broken ligands, in K", "methods_and_checks": ["Our own mean-field simulations of thermal ALD on one face of the film, every 25 °C from 50 to 650 °C, with rate constants from plane-wave DFT: rev-vdW-DF2's structures and vibrations, and each functional's single points. Doses are 10 Pa of the precursor for 2 s and 100 Pa of each co-reactant for 10 s. optB88-vdW is close kin to rev-vdW-DF2, and RPBE has no dispersion, which can give a molecule a false barrier to landing. The model has only the film's own surface and buries free carbon only where a quantity says so, so it can miss the decomposition that ends a real window. It assumes that by-products never return, so that an uphill cycle can run, that a dose of Si or B limits itself, and that just one layer of a compound film can react in a cycle, and mixes freely. It also assumes that H and a co-reactant's own species don't crowd the precursor's, though in DFT's layers they do. Many windows rest on that, so a note gives rev-vdW-DF2's value with shared crowding where it differs. Each cycle has its own list of steps, whose choice can change a carbon-bearing precursor's growth hundreds of times, and decide whether there is any. A full layer can jam, since a step's products need their whole size in it, which can give a false lack of growth. Growth can be very sensitive to those sizes: making one residue 7% smaller cut one cycle's a hundredfold, and giving fragments that differ only in H their own sizes, in place of one, moved some onsets by over 200 K, in several functionals alike. Growth counts as the film's where it's near its composition, the precursor doesn't go on depositing with its residues, and no one foreign solid stays favoured, with over one atom a nm² of its foreign elements on the face, through all the doses (in unlimited growth, the precursor's) of the last cycle, or of most of the last ones where they swing. One usually is after some dose, so a real film may be impure. Growth doesn't count as self-limited where a longer dose of the precursor, or of a co-reactant with Al or Zn, was found to raise the deposit steeply, to several layers. All four functionals put every checked deposition from a halide, a carbonyl or RuO4 too far uphill, by about half of its enthalpy's mean size, so a lack of growth, or etching, may be false even where they agree. This model missed our pass mark against published processes (70% of each outcome right, and temperatures within 50 K, better than guessing their median and 75% in order). So did an earlier version, whose cases guided its changes. It ran at its own doses, on flat faces, and is fitted to no case, but wasn't built blind to any. Growth counted, self-limited or not, at any temperature that the paper tried, unless one foreign solid stayed favoured. The figures are rev-vdW-DF2's. Its new cases are too few for a pass. Of 6 processes that grew the metal, it grew it in 3, but all of those are just old cases with one more dose. In 6 that grew an oxide or a nitride, it grew no metal, but nothing else either. For 7 precursors, its temperatures of decomposition were a mean 219 K from the published ones (42% of the absolute temperature; +162 K with its sign), or 120 K (23%; +40 K) if their carbon can become graphite, against 85 K for guessing their median. Many of the published ones are only upper bounds, and one is disputed. On the old cases, which are no test of the changes, it grew the metal in 19 of the 24 that did (RPBE in 4, and rev-vdW-DF2 in 2 if every adsorbate crowds every other), and wrongly in 3 of the 11 that didn't. It was off by 78 K (16%; +58 K) in 18 lowest reported temperatures of growth, against 47 K for guessing, and by 267 K (50%; +255 K) in 8 of decomposition, or 126 K (24%; +37 K) with graphite, against 86 K. Temperatures outside 50 to 650 °C count as those ends, and without graphite 9 of the 15 precursors didn't decompose below 650 °C. Most of the processes that grew the metal burn the ligands of Ru, Rh or Ir, and none confirms the model's growth from a chloride, or of a silicide or an aluminide. The model also missed our pass mark on published processes for Co, Cu, Ni, Pt, W and four nitrides, with no silicide or aluminide among them. They were listed beforehand, but the model was then changed after runs on closely related cycles, and a few weren't calculated. In rev-vdW-DF2 it grew the metal in 13 of 15 that did (7 if every adsorbate crowds every other, and 4 in RPBE), though two of those were only a Cu precursor's own decomposition. The count stayed at 13 until more of nitrogen's steps were added, which made it 14, but that came after these results had been seen, so the gain is no test. It grew the metal in just 2 of 12 more that had been set aside as poorer tests. It grew a conducting nitride in 2 of 10 that did, and only from 450 °C. Of 28 that gave an oxide, another nitride or nothing, it wrongly grew the conductor in 11 (4 with that crowding), and nothing in 14. With O₂ or O₃ as the only co-reactant, all 12 processes of Co, Cu, Ni and W really gave oxides, but it gave the metal in 7. It was off by a mean 122 K (23% of the absolute temperature; +89 K with its sign) in 11 lowest reported temperatures of growth, most of all on the nitrides, against 79 K for guessing their median. In 11 temperatures of decomposition, many only bounds and none on Cu or Ni, it was off by 264 K (51%; +264 K), or 135 K (26%; +84 K) with graphite, against 66 K. Those figures count as 650 °C the 2 that didn't grow below that, and the 7 that didn't decompose (1 with graphite)."], "members": [{"member": "Ir(100)", "note": "None up to 923 K in RPBE. Perhaps lower in rev-vdW-DF2, r²SCAN+rVV10 and optB88-vdW. The precursor's carbon has no sink in the model's main runs, so any that stays shuts the face, and limits the growth by assumption. A lack of deposition by the precursor alone, or a window's upper end, is therefore no sign that it's stable. In the other limit, if its carbon can also become graphite with no barrier, which may be too easy, the precursor alone first goes on depositing at 250 °C in rev-vdW-DF2. Only bare C atoms and chains become graphite, so any other fragments can jam the face, and delay that by over 100 K.", "rev-vdW-DF2": 323.0, "r²SCAN+rVV10": 323.0, "optB88-vdW": 323.0}, {"member": "Ir(111)", "note": "None up to 923 K in RPBE. Perhaps lower in rev-vdW-DF2, r²SCAN+rVV10 and optB88-vdW. The precursor's carbon has no sink in the model's main runs, so any that stays shuts the face, and limits the growth by assumption. A lack of deposition by the precursor alone, or a window's upper end, is therefore no sign that it's stable. In the other limit, if its carbon can also become graphite with no barrier, which may be too easy, the precursor alone first goes on depositing at 400 °C in rev-vdW-DF2. Only bare C atoms and chains become graphite, so any other fragments can jam the face, and delay that by over 100 K.", "rev-vdW-DF2": 323.0, "r²SCAN+rVV10": 323.0, "optB88-vdW": 323.0}, {"member": "Ir(211)", "note": "Perhaps lower in rev-vdW-DF2, r²SCAN+rVV10, optB88-vdW and RPBE. In the model all sites are alike, and each fragment and top has the best place that was found, so on this face every site can act as the step's edge, and the terraces have no paths of their own. As the precursor lands, a ligand already lets go of much of its hold on the metal, so its binding includes that, and its first barriers aren't those of the whole molecule. Whether a search finds such a form is partly chance, and can make similar precursors' binding differ by over 2 eV. The precursor's carbon has no sink in the model's main runs, so any that stays shuts the face, and limits the growth by assumption. A lack of deposition by the precursor alone, or a window's upper end, is therefore no sign that it's stable. In the other limit, if its carbon can also become graphite with no barrier, which may be too easy, the precursor alone first goes on depositing at 400 °C in rev-vdW-DF2. Only bare C atoms and chains become graphite, so any other fragments can jam the face, and delay that by over 100 K.", "rev-vdW-DF2": 323.0, "r²SCAN+rVV10": 323.0, "optB88-vdW": 323.0, "RPBE": 323.0}], "agreement": {"margin": 25.0, "all methods but RPBE": {"on_each_member's_sign": {"agree": 3, "disagree": 0}, "on_each_pair's_order": {"agree": 0, "disagree": 0, "too_close_to_tell": 3}}, "all methods": {"on_each_member's_sign": {"agree": 3, "disagree": 0}, "on_each_pair's_order": {"agree": 0, "disagree": 0, "too_close_to_tell": 3}}, "r²SCAN+rVV10 against rev-vdW-DF2": {"on_each_member's_sign": {"agree": 3, "disagree": 0}, "on_each_pair's_order": {"agree": 0, "disagree": 0, "too_close_to_tell": 3}, "mean_difference": 0.0, "mean_absolute_difference_as_percent_of_the_mean_size": 0.0, "mean_absolute_difference_in_changes_between_members_as_percent_of_their_mean_size": null}, "optB88-vdW against rev-vdW-DF2": {"on_each_member's_sign": {"agree": 3, "disagree": 0}, "on_each_pair's_order": {"agree": 0, "disagree": 0, "too_close_to_tell": 3}, "mean_difference": 0.0, "mean_absolute_difference_as_percent_of_the_mean_size": 0.0, "mean_absolute_difference_in_changes_between_members_as_percent_of_their_mean_size": null}}}, {"quantity": "the lowest temperature at which the precursor by itself goes on depositing if its carbon can also become graphite with no barrier, in K", "methods_and_checks": ["Our own mean-field simulations of thermal ALD on one face of the film, every 25 °C from 50 to 650 °C, with rate constants from plane-wave DFT: rev-vdW-DF2's structures and vibrations, and each functional's single points. Doses are 10 Pa of the precursor for 2 s and 100 Pa of each co-reactant for 10 s. optB88-vdW is close kin to rev-vdW-DF2, and RPBE has no dispersion, which can give a molecule a false barrier to landing. The model has only the film's own surface and buries free carbon only where a quantity says so, so it can miss the decomposition that ends a real window. It assumes that by-products never return, so that an uphill cycle can run, that a dose of Si or B limits itself, and that just one layer of a compound film can react in a cycle, and mixes freely. It also assumes that H and a co-reactant's own species don't crowd the precursor's, though in DFT's layers they do. Many windows rest on that, so a note gives rev-vdW-DF2's value with shared crowding where it differs. Each cycle has its own list of steps, whose choice can change a carbon-bearing precursor's growth hundreds of times, and decide whether there is any. A full layer can jam, since a step's products need their whole size in it, which can give a false lack of growth. Growth can be very sensitive to those sizes: making one residue 7% smaller cut one cycle's a hundredfold, and giving fragments that differ only in H their own sizes, in place of one, moved some onsets by over 200 K, in several functionals alike. Growth counts as the film's where it's near its composition, the precursor doesn't go on depositing with its residues, and no one foreign solid stays favoured, with over one atom a nm² of its foreign elements on the face, through all the doses (in unlimited growth, the precursor's) of the last cycle, or of most of the last ones where they swing. One usually is after some dose, so a real film may be impure. Growth doesn't count as self-limited where a longer dose of the precursor, or of a co-reactant with Al or Zn, was found to raise the deposit steeply, to several layers. All four functionals put every checked deposition from a halide, a carbonyl or RuO4 too far uphill, by about half of its enthalpy's mean size, so a lack of growth, or etching, may be false even where they agree. This model missed our pass mark against published processes (70% of each outcome right, and temperatures within 50 K, better than guessing their median and 75% in order). So did an earlier version, whose cases guided its changes. It ran at its own doses, on flat faces, and is fitted to no case, but wasn't built blind to any. Growth counted, self-limited or not, at any temperature that the paper tried, unless one foreign solid stayed favoured. The figures are rev-vdW-DF2's. Its new cases are too few for a pass. Of 6 processes that grew the metal, it grew it in 3, but all of those are just old cases with one more dose. In 6 that grew an oxide or a nitride, it grew no metal, but nothing else either. For 7 precursors, its temperatures of decomposition were a mean 219 K from the published ones (42% of the absolute temperature; +162 K with its sign), or 120 K (23%; +40 K) if their carbon can become graphite, against 85 K for guessing their median. Many of the published ones are only upper bounds, and one is disputed. On the old cases, which are no test of the changes, it grew the metal in 19 of the 24 that did (RPBE in 4, and rev-vdW-DF2 in 2 if every adsorbate crowds every other), and wrongly in 3 of the 11 that didn't. It was off by 78 K (16%; +58 K) in 18 lowest reported temperatures of growth, against 47 K for guessing, and by 267 K (50%; +255 K) in 8 of decomposition, or 126 K (24%; +37 K) with graphite, against 86 K. Temperatures outside 50 to 650 °C count as those ends, and without graphite 9 of the 15 precursors didn't decompose below 650 °C. Most of the processes that grew the metal burn the ligands of Ru, Rh or Ir, and none confirms the model's growth from a chloride, or of a silicide or an aluminide. The model also missed our pass mark on published processes for Co, Cu, Ni, Pt, W and four nitrides, with no silicide or aluminide among them. They were listed beforehand, but the model was then changed after runs on closely related cycles, and a few weren't calculated. In rev-vdW-DF2 it grew the metal in 13 of 15 that did (7 if every adsorbate crowds every other, and 4 in RPBE), though two of those were only a Cu precursor's own decomposition. The count stayed at 13 until more of nitrogen's steps were added, which made it 14, but that came after these results had been seen, so the gain is no test. It grew the metal in just 2 of 12 more that had been set aside as poorer tests. It grew a conducting nitride in 2 of 10 that did, and only from 450 °C. Of 28 that gave an oxide, another nitride or nothing, it wrongly grew the conductor in 11 (4 with that crowding), and nothing in 14. With O₂ or O₃ as the only co-reactant, all 12 processes of Co, Cu, Ni and W really gave oxides, but it gave the metal in 7. It was off by a mean 122 K (23% of the absolute temperature; +89 K with its sign) in 11 lowest reported temperatures of growth, most of all on the nitrides, against 79 K for guessing their median. In 11 temperatures of decomposition, many only bounds and none on Cu or Ni, it was off by 264 K (51%; +264 K), or 135 K (26%; +84 K) with graphite, against 66 K. Those figures count as 650 °C the 2 that didn't grow below that, and the 7 that didn't decompose (1 with graphite)."], "members": [{"member": "Ir(100)", "note": "No temperature can be given in RPBE. With shared crowding, 573 K. The precursor's carbon has no sink in the model's main runs, so any that stays shuts the face, and limits the growth by assumption. A lack of deposition by the precursor alone, or a window's upper end, is therefore no sign that it's stable. In the other limit, if its carbon can also become graphite with no barrier, which may be too easy, the precursor alone first goes on depositing at 250 °C in rev-vdW-DF2. Only bare C atoms and chains become graphite, so any other fragments can jam the face, and delay that by over 100 K.", "rev-vdW-DF2": 523.0, "r²SCAN+rVV10": 573.0, "optB88-vdW": 523.0}, {"member": "Ir(111)", "note": "No temperature can be given in RPBE. The precursor's carbon has no sink in the model's main runs, so any that stays shuts the face, and limits the growth by assumption. A lack of deposition by the precursor alone, or a window's upper end, is therefore no sign that it's stable. In the other limit, if its carbon can also become graphite with no barrier, which may be too easy, the precursor alone first goes on depositing at 400 °C in rev-vdW-DF2. Only bare C atoms and chains become graphite, so any other fragments can jam the face, and delay that by over 100 K.", "rev-vdW-DF2": 673.0, "r²SCAN+rVV10": 698.0, "optB88-vdW": 673.0}, {"member": "Ir(211)", "note": "Perhaps lower in r²SCAN+rVV10. In the model all sites are alike, and each fragment and top has the best place that was found, so on this face every site can act as the step's edge, and the terraces have no paths of their own. As the precursor lands, a ligand already lets go of much of its hold on the metal, so its binding includes that, and its first barriers aren't those of the whole molecule. Whether a search finds such a form is partly chance, and can make similar precursors' binding differ by over 2 eV. The precursor's carbon has no sink in the model's main runs, so any that stays shuts the face, and limits the growth by assumption. A lack of deposition by the precursor alone, or a window's upper end, is therefore no sign that it's stable. In the other limit, if its carbon can also become graphite with no barrier, which may be too easy, the precursor alone first goes on depositing at 400 °C in rev-vdW-DF2. Only bare C atoms and chains become graphite, so any other fragments can jam the face, and delay that by over 100 K.", "rev-vdW-DF2": 673.0, "r²SCAN+rVV10": 323.0, "optB88-vdW": 673.0, "RPBE": 623.0}], "agreement": {"margin": 25.0, "all methods but RPBE": {"on_each_member's_sign": {"agree": 3, "disagree": 0}, "on_each_pair's_order": {"agree": 1, "disagree": 1, "too_close_to_tell": 1}}, "all methods": {"on_each_member's_sign": {"agree": 3, "disagree": 0}, "on_each_pair's_order": {"agree": 1, "disagree": 1, "too_close_to_tell": 1}}, "r²SCAN+rVV10 against rev-vdW-DF2": {"on_each_member's_sign": {"agree": 3, "disagree": 0}, "on_each_pair's_order": {"agree": 1, "disagree": 1, "too_close_to_tell": 1}, "mean_difference": -91.7, "mean_absolute_difference_as_percent_of_the_mean_size": 22.7, "mean_absolute_difference_in_changes_between_members_as_percent_of_their_mean_size": 266.7}, "optB88-vdW against rev-vdW-DF2": {"on_each_member's_sign": {"agree": 3, "disagree": 0}, "on_each_pair's_order": {"agree": 2, "disagree": 0, "too_close_to_tell": 1}, "mean_difference": 0.0, "mean_absolute_difference_as_percent_of_the_mean_size": 0.0, "mean_absolute_difference_in_changes_between_members_as_percent_of_their_mean_size": 0.0}}}, {"quantity": "the width of the film's window of self-limited growth up to 400 °C, in K (25 for each temperature in it)", "methods_and_checks": ["Our own mean-field simulations of thermal ALD on one face of the film, every 25 °C from 50 to 650 °C, with rate constants from plane-wave DFT: rev-vdW-DF2's structures and vibrations, and each functional's single points. Doses are 10 Pa of the precursor for 2 s and 100 Pa of each co-reactant for 10 s. optB88-vdW is close kin to rev-vdW-DF2, and RPBE has no dispersion, which can give a molecule a false barrier to landing. The model has only the film's own surface and buries free carbon only where a quantity says so, so it can miss the decomposition that ends a real window. It assumes that by-products never return, so that an uphill cycle can run, that a dose of Si or B limits itself, and that just one layer of a compound film can react in a cycle, and mixes freely. It also assumes that H and a co-reactant's own species don't crowd the precursor's, though in DFT's layers they do. Many windows rest on that, so a note gives rev-vdW-DF2's value with shared crowding where it differs. Each cycle has its own list of steps, whose choice can change a carbon-bearing precursor's growth hundreds of times, and decide whether there is any. A full layer can jam, since a step's products need their whole size in it, which can give a false lack of growth. Growth can be very sensitive to those sizes: making one residue 7% smaller cut one cycle's a hundredfold, and giving fragments that differ only in H their own sizes, in place of one, moved some onsets by over 200 K, in several functionals alike. Growth counts as the film's where it's near its composition, the precursor doesn't go on depositing with its residues, and no one foreign solid stays favoured, with over one atom a nm² of its foreign elements on the face, through all the doses (in unlimited growth, the precursor's) of the last cycle, or of most of the last ones where they swing. One usually is after some dose, so a real film may be impure. Growth doesn't count as self-limited where a longer dose of the precursor, or of a co-reactant with Al or Zn, was found to raise the deposit steeply, to several layers. All four functionals put every checked deposition from a halide, a carbonyl or RuO4 too far uphill, by about half of its enthalpy's mean size, so a lack of growth, or etching, may be false even where they agree. This model missed our pass mark against published processes (70% of each outcome right, and temperatures within 50 K, better than guessing their median and 75% in order). So did an earlier version, whose cases guided its changes. It ran at its own doses, on flat faces, and is fitted to no case, but wasn't built blind to any. Growth counted, self-limited or not, at any temperature that the paper tried, unless one foreign solid stayed favoured. The figures are rev-vdW-DF2's. Its new cases are too few for a pass. Of 6 processes that grew the metal, it grew it in 3, but all of those are just old cases with one more dose. In 6 that grew an oxide or a nitride, it grew no metal, but nothing else either. For 7 precursors, its temperatures of decomposition were a mean 219 K from the published ones (42% of the absolute temperature; +162 K with its sign), or 120 K (23%; +40 K) if their carbon can become graphite, against 85 K for guessing their median. Many of the published ones are only upper bounds, and one is disputed. On the old cases, which are no test of the changes, it grew the metal in 19 of the 24 that did (RPBE in 4, and rev-vdW-DF2 in 2 if every adsorbate crowds every other), and wrongly in 3 of the 11 that didn't. It was off by 78 K (16%; +58 K) in 18 lowest reported temperatures of growth, against 47 K for guessing, and by 267 K (50%; +255 K) in 8 of decomposition, or 126 K (24%; +37 K) with graphite, against 86 K. Temperatures outside 50 to 650 °C count as those ends, and without graphite 9 of the 15 precursors didn't decompose below 650 °C. Most of the processes that grew the metal burn the ligands of Ru, Rh or Ir, and none confirms the model's growth from a chloride, or of a silicide or an aluminide. The model also missed our pass mark on published processes for Co, Cu, Ni, Pt, W and four nitrides, with no silicide or aluminide among them. They were listed beforehand, but the model was then changed after runs on closely related cycles, and a few weren't calculated. In rev-vdW-DF2 it grew the metal in 13 of 15 that did (7 if every adsorbate crowds every other, and 4 in RPBE), though two of those were only a Cu precursor's own decomposition. The count stayed at 13 until more of nitrogen's steps were added, which made it 14, but that came after these results had been seen, so the gain is no test. It grew the metal in just 2 of 12 more that had been set aside as poorer tests. It grew a conducting nitride in 2 of 10 that did, and only from 450 °C. Of 28 that gave an oxide, another nitride or nothing, it wrongly grew the conductor in 11 (4 with that crowding), and nothing in 14. With O₂ or O₃ as the only co-reactant, all 12 processes of Co, Cu, Ni and W really gave oxides, but it gave the metal in 7. It was off by a mean 122 K (23% of the absolute temperature; +89 K with its sign) in 11 lowest reported temperatures of growth, most of all on the nitrides, against 79 K for guessing their median. In 11 temperatures of decomposition, many only bounds and none on Cu or Ni, it was off by 264 K (51%; +264 K), or 135 K (26%; +84 K) with graphite, against 66 K. Those figures count as 650 °C the 2 that didn't grow below that, and the 7 that didn't decompose (1 with graphite)."], "members": [{"member": "Ir(100)", "note": "With shared crowding, 25 K. The precursor's own deposition leaves 200 K of rev-vdW-DF2's window if its carbon can also become graphite with no barrier. At 225 °C rev-vdW-DF2 favours solid C after Ir(C2H4)2Cp, by 0.68 eV an atom; and IrO2 after O3, by 0.49 eV an atom. The model keeps such atoms on top, for another dose to remove, so a real film may be less pure, or that solid. The precursor's carbon has no sink in the model's main runs, so any that stays shuts the face, and limits the growth by assumption. A lack of deposition by the precursor alone, or a window's upper end, is therefore no sign that it's stable. In the other limit, if its carbon can also become graphite with no barrier, which may be too easy, the precursor alone first goes on depositing at 250 °C in rev-vdW-DF2. Only bare C atoms and chains become graphite, so any other fragments can jam the face, and delay that by over 100 K. IrO2 or IrO3 leaves as fast as its vapour pressure in the model allows at 325 to 650 °C in rev-vdW-DF2; 500 to 650 °C in r²SCAN+rVV10; 350 to 650 °C in optB88-vdW. That rate is an upper bound, and the pressure can be several powers of ten off, so any etching, onset or end of growth there is unsure. Up to 400 °C the film is etched as IrO3 in only some functionals (400 °C in rev-vdW-DF2; 400 °C in optB88-vdW; 50 to 400 °C in RPBE), so that may be their error. At 50 °C that gas's vapour pressure is about 1e-21 Pa in rev-vdW-DF2, 1e-30 Pa in r²SCAN+rVV10, 1e-22 Pa in optB88-vdW and 1e2 Pa in RPBE.", "rev-vdW-DF2": 350.0, "r²SCAN+rVV10": 325.0, "optB88-vdW": 325.0, "RPBE": 0.0}, {"member": "Ir(111)", "note": "With shared crowding, 0 K. The precursor's own deposition leaves 175 K of rev-vdW-DF2's window if its carbon can also become graphite with no barrier. At 325 °C rev-vdW-DF2 favours solid C after Ir(C2H4)2Cp, by 0.80 eV an atom; and IrO2 after O3, by 0.97 eV an atom. The model keeps such atoms on top, for another dose to remove, so a real film may be less pure, or that solid. The precursor's carbon has no sink in the model's main runs, so any that stays shuts the face, and limits the growth by assumption. A lack of deposition by the precursor alone, or a window's upper end, is therefore no sign that it's stable. In the other limit, if its carbon can also become graphite with no barrier, which may be too easy, the precursor alone first goes on depositing at 400 °C in rev-vdW-DF2. Only bare C atoms and chains become graphite, so any other fragments can jam the face, and delay that by over 100 K. IrO2 or IrO3 leaves as fast as its vapour pressure in the model allows at 325 to 350 and 425 to 650 °C in rev-vdW-DF2; 500 to 650 °C in r²SCAN+rVV10; 325 to 650 °C in optB88-vdW. That rate is an upper bound, and the pressure can be several powers of ten off, so any etching, onset or end of growth there is unsure. Up to 400 °C the film is etched as IrO3 in only some functionals (50 to 400 °C in RPBE), so that may be their error. At 50 °C that gas's vapour pressure is about 1e-21 Pa in rev-vdW-DF2, 1e-30 Pa in r²SCAN+rVV10, 1e-22 Pa in optB88-vdW and 1e2 Pa in RPBE. Near or below the simulated amounts of O*, DFT's layers rebuild the face or react, so their saturation is unsure, and a real face may go on reacting.", "rev-vdW-DF2": 200.0, "r²SCAN+rVV10": 100.0, "optB88-vdW": 175.0, "RPBE": 0.0}, {"member": "Ir(211)", "note": "With shared crowding, 0 K. At 325 °C rev-vdW-DF2 favours solid C after Ir(C2H4)2Cp, by 0.95 eV an atom; and IrO2 after O3, by 1.00 eV an atom. The model keeps such atoms on top, for another dose to remove, so a real film may be less pure, or that solid. In the model all sites are alike, and each fragment and top has the best place that was found, so on this face every site can act as the step's edge, and the terraces have no paths of their own. As the precursor lands, a ligand already lets go of much of its hold on the metal, so its binding includes that, and its first barriers aren't those of the whole molecule. Whether a search finds such a form is partly chance, and can make similar precursors' binding differ by over 2 eV. The precursor's carbon has no sink in the model's main runs, so any that stays shuts the face, and limits the growth by assumption. A lack of deposition by the precursor alone, or a window's upper end, is therefore no sign that it's stable. In the other limit, if its carbon can also become graphite with no barrier, which may be too easy, the precursor alone first goes on depositing at 400 °C in rev-vdW-DF2. Only bare C atoms and chains become graphite, so any other fragments can jam the face, and delay that by over 100 K. IrO2 or IrO3 leaves as fast as its vapour pressure in the model allows at 325 and 400 to 650 °C in rev-vdW-DF2; 500 to 650 °C in r²SCAN+rVV10; 325 to 650 °C in optB88-vdW; 75 °C in RPBE. That rate is an upper bound, and the pressure can be several powers of ten off, so any etching, onset or end of growth there is unsure. At 225 °C in optB88-vdW the cycles don't settle, but swing, and their mean is given. Such swings need the model's uniform layer, and may not be real. Up to 400 °C the film is etched as IrO3 in only some functionals (400 °C in rev-vdW-DF2; 50 to 400 °C in RPBE), so that may be their error. At 50 °C that gas's vapour pressure is about 1e-21 Pa in rev-vdW-DF2, 1e-30 Pa in r²SCAN+rVV10, 1e-22 Pa in optB88-vdW and 1e2 Pa in RPBE. In rev-vdW-DF2 at 50 to 100 and 175 to 475 °C the cycles leave over 1.5 units of adsorbed oxide on each nm². It's crowded by its footprint, a rough rule on which the growth can depend strongly. Near or below the simulated amounts of O*, DFT's layers rebuild the face or react, so their saturation is unsure, and a real face may go on reacting.", "rev-vdW-DF2": 125.0, "r²SCAN+rVV10": 50.0, "optB88-vdW": 175.0, "RPBE": 0.0}], "agreement": {"margin": 25.0, "all methods but RPBE": {"on_each_member's_sign": {"agree": 3, "disagree": 0}, "on_each_pair's_order": {"agree": 2, "disagree": 0, "too_close_to_tell": 1}}, "all methods": {"on_each_member's_sign": {"agree": 0, "disagree": 0, "too_close_to_tell": 3}, "on_each_pair's_order": {"agree": 0, "disagree": 0, "too_close_to_tell": 3}}, "r²SCAN+rVV10 against rev-vdW-DF2": {"on_each_member's_sign": {"agree": 3, "disagree": 0}, "on_each_pair's_order": {"agree": 3, "disagree": 0}, "mean_difference": -66.7, "mean_absolute_difference_as_percent_of_the_mean_size": 29.6, "mean_absolute_difference_in_changes_between_members_as_percent_of_their_mean_size": 33.3}, "optB88-vdW against rev-vdW-DF2": {"on_each_member's_sign": {"agree": 3, "disagree": 0}, "on_each_pair's_order": {"agree": 2, "disagree": 0, "too_close_to_tell": 1}, "mean_difference": 0.0, "mean_absolute_difference_as_percent_of_the_mean_size": 14.8, "mean_absolute_difference_in_changes_between_members_as_percent_of_their_mean_size": 33.3}, "RPBE against rev-vdW-DF2": {"on_each_member's_sign": {"agree": 0, "disagree": 0, "too_close_to_tell": 3}, "on_each_pair's_order": {"agree": 0, "disagree": 0, "too_close_to_tell": 3}, "mean_difference": -225.0, "mean_absolute_difference_as_percent_of_the_mean_size": 100.0, "mean_absolute_difference_in_changes_between_members_as_percent_of_their_mean_size": 100.0}}}]}